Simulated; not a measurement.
{"property": "how strain changes a point defect's energies", "host": "monoclinic ZrO2", "formula": "ZrO2", "defect": "Mg on a site of Zr paired with a vacancy of O", "symbol": "Mg_Zr–v_O", "method": "Plane-wave PAW DFT, in a supercell of 144 sites with one k-point away from Γ, Gaussian smearing of 0.01 eV and no symmetry, at 0 K and without vibrations, dispersion or spin–orbit coupling. Each charge starts from its own lowest site, structure and spin, which a search of many sites, rebonded shapes and random moves had found in r²SCAN and HSE06, without strain and with an older build. HSE06 relaxed the atoms to 0.005 eV/Å without strain, and to 0.01 at each strain of the series. DD-r²SCAN and r²SCAN each moved the atoms again, without strain. Each method has its own lattice and elastic constants, and its cutoff's middle is 510 eV in HSE06, 570 eV in DD-r²SCAN and 570 eV in r²SCAN. DD-r²SCAN is a dielectric-dependent global hybrid on r²SCAN, whose 20.6% of exact exchange is the inverse of r²SCAN's optical permittivity. Each relaxed cell was searched for lower electronic states, with an open shell's net spin held. A strained one starts from the unstrained structure and magnetic order, so another form may come lower under strain. Dipoles come from the stress less the perfect supercell's, averaged over the defect's own symmetry. Charged formation energies have Kumagai and Oba's correction, with r²SCAN's static permittivity and its slope in the strain. Their dipoles take the band edge's own slope, in place of the program's estimated offset.", "known_error": "Against measurements, and as a share of their mean size, HSE06 missed the volumes of 12 dopants in Si, Ge, GaAs and diamond by 20% on average, the pressure shifts of 16 levels in Si, Ge, GaAs and InP by 19%, and the traceless dipoles of 6 defects in Si and diamond by 26%, with every clear sign right. Most of those levels' shifts are largely the band's own. No other host was checked, and so no oxide or nitride.", "definitions": "Strain and stress are positive in tension. The conventional cell's a lies along x and its b in the plane of x and y, and tensors are listed as xx, yy, zz, yz, xz and xy. The elastic dipole is minus the formation energy's slope in the strain, with the atoms' chemical potentials fixed. The relaxation volume is that energy's slope in the pressure, where 1 Å³ is 6.24 meV/GPa. It's the crystal's change of volume at a fixed number of sites. An atom's listed neighbours are only its nearest, and may leave out bonds that are over about a tenth longer. So these volumes and the series leave out the new site that a vacancy's atom may take elsewhere, which its formation volume and enthalpy would include. A charged defect's values depend on where its electrons go, and have the Fermi level tied to the valence band's top unless they name the conduction band. Where a strain splits either edge, dipoles and slopes take its mean, while the series takes the highest valence state and the lowest conduction one. Under biaxial strain the crystal is a film on the named plane with a free face, and under uniaxial stress a bar along the named direction with free sides, both by linear elasticity. The values hold only for the printed form and its copies under the host's symmetry. Any form on an unlike site or along an unlike bond wasn't strained, though it can lie close in energy and have slopes of the other sign.", "notes": ["By the search it can also take the charge +2, at which it wasn't strained.", "All the methods share a supercell and k-point that needn't have the host's symmetry. Where an unpaired electron has nearly equal orbitals to choose from, that can pick one or turn the dipole.", "In DD-r²SCAN the program doubted the state or energy of the charge -1 (lost_charge_order).", "At some strains the program doubted the state or energy of the charge -1 (lost_charge_order)."], "host_crystal": {"space_group": "P2_1/c", "a_b_c_Å": {"HSE06": [5.15, 5.197, 5.323], "DD-r²SCAN": [5.135, 5.199, 5.305], "r²SCAN": [5.153, 5.225, 5.33]}, "β_in_HSE06_degrees": 99.6, "volume_per_atom_Å3": {"HSE06": 11.71, "DD-r²SCAN": 11.65, "r²SCAN": 11.8}, "bulk_modulus_GPa": {"HSE06": 203, "DD-r²SCAN": 185, "r²SCAN": 176}, "elastic_constants_in_HSE06_GPa": {"C11": 344, "C12": 177, "C13": 107, "C15": 45, "C22": 393, "C23": 170, "C25": -6, "C33": 293, "C35": 1, "C44": 87, "C46": -10, "C55": 92, "C66": 130}, "band_gap_eV": {"HSE06": 5.3, "DD-r²SCAN": 6.02, "r²SCAN": 4.15}, "gap_under_pressure_meV_per_GPa": {"HSE06": -3.6, "DD-r²SCAN": 1.9, "r²SCAN": 0.8}, "dipole_to_add_per_unit_charge_for_the_conduction_band_in_HSE06_eV": [0.1, 3.7, -3.5, 0.0, -2.1, 0.0]}, "states": [{"charge": 0, "net_spin_μB": 0, "structure_in_HSE06": {"point_group_within_0.1_Å": "1", "in_words": "One Mg has 6 O at 2.04 to 2.29 Å, and lies 0.28 Å from a site of Zr, which in the perfect crystal has 7 neighbours at a mean 2.15 Å. A site of O, which in the perfect crystal has 3 neighbours at a mean 2.08 Å, is empty, with 2 Zr at 2.28 to 2.31 Å and 1 Mg at 2.32 Å from its middle.", "nearest_atoms_Å": ["Mg 0.65 -0.87 -0.41", "O -1.21 -1.69 -0.53", "O 1.70 -2.24 -1.54", "O 1.26 -2.17 1.13", "O -0.30 0.21 -1.96", "O 2.20 0.46 -1.32", "Zr -2.57 2.05 0.08", "O 1.41 0.45 1.30", "Zr 0.16 1.59 2.45"]}, "Bader_charges_and_volumes_in_HSE06": "Mg +1.76 e and 5.1 Å³; the perfect host's O -1.36 e and 12.7 Å³; the perfect host's Zr +2.73 e and 9.8 Å³", "elastic_dipole_eV": {"HSE06": [-0.9, -5.9, -2.5, 0.4, 0.8, -3.1], "DD-r²SCAN": [-0.4, -6.9, -1.3, 0.3, 0.5, -3.1], "r²SCAN": [-0.4, -6.4, -1.4, 0.2, 0.4, -3.0]}, "relaxation_volume_Å3": {"HSE06": -2.0, "DD-r²SCAN": -1.0, "r²SCAN": -1.0}, "slopes_of_the_formation_energy": {"meV_per_%_of_biaxial_strain": {"(0 0 1)": {"HSE06": 48, "DD-r²SCAN": 62, "r²SCAN": 56}}, "meV_per_%_of_strain_under_uniaxial_stress": {"[1 0 0]": {"HSE06": -13, "DD-r²SCAN": -24, "r²SCAN": -22}}}}, {"charge": -1, "net_spin_μB": 1, "structure_in_HSE06": {"point_group_within_0.04_Å": "1", "in_words": "One Mg has 6 O at 2.04 to 2.33 Å, and lies 0.23 Å from a site of Zr, which in the perfect crystal has 7 neighbours at a mean 2.15 Å. A site of O, which in the perfect crystal has 3 neighbours at a mean 2.08 Å, is empty, with 2 Zr at 2.14 to 2.19 Å and 1 Mg at 2.27 Å from its middle. The largest moments, in μB, are 0.38 on Zr and 0.29 on Zr.", "nearest_atoms_Å": ["Mg 0.63 -0.85 -0.40", "O -1.19 -1.74 -0.56", "O 1.71 -2.26 -1.54", "O -0.26 0.13 -2.05", "O 1.26 -2.19 1.12", "Zr -2.42 1.98 0.13", "Zr 0.13 1.53 2.36", "O 2.21 0.45 -1.33", "O 1.56 0.41 1.32"]}, "Bader_charges_and_volumes_in_HSE06": "Mg +1.76 e and 5.2 Å³", "elastic_dipole_eV": {"HSE06": [1.1, -4.4, -4.7, 0.5, -1.4, -2.4], "DD-r²SCAN": [2.0, -5.2, -2.5, 0.5, -2.1, -2.4], "r²SCAN": [1.9, -5.0, -2.4, 0.4, -1.8, -2.4]}, "relaxation_volume_Å3": {"HSE06": -1.7, "DD-r²SCAN": 0.0, "r²SCAN": -0.1}, "relaxation_volume_with_the_Fermi_level_at_the_conduction_band_Å3": {"HSE06": -1.1, "DD-r²SCAN": -0.3, "r²SCAN": -0.2}, "slopes_of_the_formation_energy": {"meV_per_%_of_biaxial_strain": {"(0 0 1)": {"HSE06": -17, "DD-r²SCAN": 0, "r²SCAN": 0}}, "meV_per_%_of_strain_under_uniaxial_stress": {"[1 0 0]": {"HSE06": -41, "DD-r²SCAN": -55, "r²SCAN": -52}}}}, {"charge": -2, "net_spin_μB": 0, "structure_in_HSE06": {"point_group_within_0.1_Å": "1", "in_words": "One Mg has 5 O at 2.03 to 2.24 Å and 1 O at 2.43 Å, and lies on a site of Zr, which in the perfect crystal has 7 neighbours at a mean 2.15 Å. A site of O, which in the perfect crystal has 4 neighbours at a mean 2.21 Å, is empty, with 3 Zr at 2.12 to 2.20 Å and 1 Mg at 2.31 Å from its middle.", "nearest_atoms_Å": ["Mg -0.60 -0.78 0.60", "O -1.70 -2.30 1.37", "O -2.25 0.36 0.29", "Zr 2.14 -0.33 -1.56", "Zr -0.03 2.27 -2.00", "O -1.28 -1.46 -1.32", "O 0.19 0.71 1.99", "Zr 1.71 1.78 1.02", "O 1.09 -1.85 -0.39", "O 0.70 -1.89 2.34"]}, "Bader_charges_and_volumes_in_HSE06": "Mg +1.76 e and 5.1 Å³", "elastic_dipole_eV": {"HSE06": [5.6, -2.5, -6.1, -1.3, -0.4, 0.2], "DD-r²SCAN": [6.5, -3.4, -3.8, -1.3, -0.9, 0.2], "r²SCAN": [6.1, -3.4, -4.0, -1.3, -0.6, 0.1]}, "relaxation_volume_Å3": {"HSE06": -0.7, "DD-r²SCAN": 0.8, "r²SCAN": 0.5}, "relaxation_volume_with_the_Fermi_level_at_the_conduction_band_Å3": {"HSE06": 0.5, "DD-r²SCAN": 0.2, "r²SCAN": 0.2}, "slopes_of_the_formation_energy": {"meV_per_%_of_biaxial_strain": {"(0 0 1)": {"HSE06": -90, "DD-r²SCAN": -73, "r²SCAN": -69}}, "meV_per_%_of_strain_under_uniaxial_stress": {"[1 0 0]": {"HSE06": -77, "DD-r²SCAN": -86, "r²SCAN": -81}}}}], "levels": [{"transition": "(0/-1)", "above_the_valence_band_eV": {"HSE06": 4.36, "DD-r²SCAN": 4.68, "r²SCAN": 3.54}, "growth_of_its_distance_from_the_valence_band_meV_per_GPa": {"HSE06": 2, "DD-r²SCAN": 6, "r²SCAN": 6}, "growth_of_its_distance_from_the_conduction_band_meV_per_GPa": {"HSE06": -5, "DD-r²SCAN": -4, "r²SCAN": -5}}, {"transition": "(-1/-2)", "notes": ["These charges' lowest forms are different centres, on unlike sites, along unlike axes or with their parts exchanged. So this level and its shifts hold only if the defect can move from one to the other.", "In r²SCAN it lies outside the gap."], "above_the_valence_band_eV": {"HSE06": 4.91, "DD-r²SCAN": 5.39, "r²SCAN": 4.16}, "growth_of_its_distance_from_the_valence_band_meV_per_GPa": {"HSE06": 6, "DD-r²SCAN": 5, "r²SCAN": 3}, "growth_of_its_distance_from_the_conduction_band_meV_per_GPa": {"HSE06": -10, "DD-r²SCAN": -3, "r²SCAN": -3}}], "agreement_of_the_methods": "Each of the defect's volumes and slopes has 3 methods. Of the 14 that aren't close to zero, they differ on the sign of 2 (the volume of the charge -1 and the volume of the charge -2), and their range is a median 48% of the largest size. They agree on the order of the charges' volumes.", "series_in_HSE06": {"hydrostatic_pressure": {"volume_change_%": [-1.5, 0.0, 1.5], "pressure_GPa": [2.91, 0.0, -3.05], "band_gap_eV": [5.294, 5.296, 5.311], "charge_0": {"change_in_formation_energy_meV": [-32, 0, 37], "mean_distance_from_Mg_to_its_5_nearest_O_Å": [2.103, 2.11, 2.117], "mean_distance_from_an_empty_site_of_O_to_its_neighbours_Å": [2.284, 2.303, 2.327]}, "charge_-1": {"change_in_formation_energy_meV": [-18, 0, 36], "mean_distance_from_Mg_to_its_5_nearest_O_Å": [2.12, 2.127, 2.132], "mean_distance_from_an_empty_site_of_O_to_its_neighbours_Å": [2.181, 2.2, 2.223]}, "charge_-2": {"change_in_formation_energy_meV": [1, 0, 16], "mean_distance_from_Mg_to_its_5_nearest_O_Å": [2.119, 2.128, 2.139], "mean_distance_from_an_empty_site_of_O_to_its_neighbours_Å": [2.176, 2.193, 2.21]}, "(0/-1)_above_the_valence_band_eV": [4.372, 4.358, 4.358], "(-1/-2)_between_different_centres_above_the_valence_band_eV": [4.934, 4.914, 4.895]}, "biaxial_strain_on_(0 0 1)": {"strain_%": [-2.0, -1.0, 0.0, 1.0, 2.0], "stress_GPa": [-8.19, -4.09, 0.0, 3.97, 7.74], "volume_change_per_unit_strain": 1.05, "band_gap_eV": [5.553, 5.396, 5.296, 5.226, 5.17], "rise_of_the_valence_top_beyond_its_mean_slope_meV": [-42, -12, 0, -10, -36], "charge_0": {"change_in_formation_energy_meV": [-131, -58, 0, 35, 47], "mean_distance_from_Mg_to_its_5_nearest_O_Å": [2.084, 2.097, 2.11, 2.123, 2.137], "mean_distance_from_an_empty_site_of_O_to_its_neighbours_Å": [2.276, 2.288, 2.303, 2.319, 2.335]}, "charge_-1": {"change_in_formation_energy_meV": [40, 18, 0, -19, -42], "mean_distance_from_Mg_to_its_5_nearest_O_Å": [2.104, 2.115, 2.127, 2.138, 2.149], "mean_distance_from_an_empty_site_of_O_to_its_neighbours_Å": [2.163, 2.18, 2.2, 2.219, 2.238]}, "charge_-2": {"change_in_formation_energy_meV": [186, 96, 0, -88, -173], "mean_distance_from_Mg_to_its_5_nearest_O_Å": [2.092, 2.11, 2.128, 2.145, 2.161], "mean_distance_from_an_empty_site_of_O_to_its_neighbours_Å": [2.167, 2.179, 2.193, 2.207, 2.222]}, "(0/-1)_above_the_valence_band_eV": [4.529, 4.434, 4.358, 4.304, 4.269], "(-1/-2)_between_different_centres_above_the_valence_band_eV": [5.06, 4.993, 4.914, 4.845, 4.783]}, "uniaxial_stress_along_[1 0 0]": {"strain_%": [-1.0, 0.0, 1.0], "stress_GPa": [-2.3, 0.0, 2.43], "volume_change_per_unit_strain": 0.47, "band_gap_eV": [5.296, 5.296, 5.285], "charge_0": {"change_in_formation_energy_meV": [14, 0, -13], "mean_distance_from_Mg_to_its_5_nearest_O_Å": [2.108, 2.11, 2.113], "mean_distance_from_an_empty_site_of_O_to_its_neighbours_Å": [2.299, 2.303, 2.309]}, "charge_-1": {"change_in_formation_energy_meV": [42, 0, -40], "mean_distance_from_Mg_to_its_5_nearest_O_Å": [2.125, 2.127, 2.129], "mean_distance_from_an_empty_site_of_O_to_its_neighbours_Å": [2.195, 2.2, 2.205]}, "charge_-2": {"change_in_formation_energy_meV": [75, 0, -78], "mean_distance_from_Mg_to_its_5_nearest_O_Å": [2.127, 2.128, 2.131], "mean_distance_from_an_empty_site_of_O_to_its_neighbours_Å": [2.189, 2.193, 2.197]}, "(0/-1)_above_the_valence_band_eV": [4.386, 4.358, 4.331], "(-1/-2)_between_different_centres_above_the_valence_band_eV": [4.948, 4.914, 4.876]}}, "run_times": ["HSE06 relaxation and search for lower states of the perfect supercell, in the DFT code (144 atoms): 37 s on one H200.", "HSE06 relaxation and search for lower states, in the DFT code, 3 runs (143 atoms): 31 to 50 s each on one H100.", "HSE06 relaxations and searches for lower states under strain of the perfect supercell, in the DFT code, 2 runs (144 atoms): 54 to 107 s each on one H100.", "HSE06 relaxations and searches for lower states under strain of the perfect supercell, in the DFT code (144 atoms): 51 s on one H200.", "HSE06 relaxations and searches for lower states under strain, in the DFT code, 3 runs (143 atoms): 184 to 299 s each on one H100.", "DD-r²SCAN relaxation and search for lower states of the perfect supercell, in the DFT code (144 atoms): 49 s on one H200.", "DD-r²SCAN relaxation and search for lower states, in the DFT code, 3 runs (143 atoms): 43 to 54 s each on one H100.", "r²SCAN relaxation and search for lower states of the perfect supercell, in the DFT code (144 atoms): 147 s on 8 vCPUs (AMD EPYC).", "r²SCAN relaxation and search for lower states, in the DFT code, 3 runs (143 atoms): 256 to 438 s each on 8 vCPUs (AMD EPYC, Intel Xeon)."]}